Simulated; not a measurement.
{"property": "how strain changes a point defect's energies", "host": "wurtzite ZnO", "formula": "ZnO", "defect": "F on a site of O", "symbol": "F_O", "method": "Plane-wave PAW DFT, in a supercell of 140 sites with one k-point away from Γ, Gaussian smearing of 0.01 eV and no symmetry, at 0 K and without vibrations, dispersion or spin–orbit coupling. Each charge starts from its own lowest site, structure and spin, which a search of many sites, rebonded shapes and random moves had found in r²SCAN and HSE06, without strain and with an older build. HSE06 relaxed the atoms to 0.005 eV/Å without strain, and to 0.01 at each strain of the series. DD-r²SCAN and r²SCAN each moved the atoms again, without strain. Each method has its own lattice and elastic constants, and its cutoff's middle is 510 eV in HSE06, 570 eV in DD-r²SCAN and 570 eV in r²SCAN. DD-r²SCAN is a dielectric-dependent global hybrid on r²SCAN, whose 23.1% of exact exchange is the inverse of r²SCAN's optical permittivity. Each relaxed cell was searched for lower electronic states. A strained one starts from the unstrained structure and magnetic order, so another form may come lower under strain. Dipoles come from the stress less the perfect supercell's, averaged over the defect's own symmetry. Charged formation energies have Kumagai and Oba's correction, with r²SCAN's static permittivity and its slope in the strain. Their dipoles take the band edge's own slope, in place of the program's estimated offset.", "known_error": "Against measurements, and as a share of their mean size, HSE06 missed the volumes of 12 dopants in Si, Ge, GaAs and diamond by 20% on average, the pressure shifts of 16 levels in Si, Ge, GaAs and InP by 19%, and the traceless dipoles of 6 defects in Si and diamond by 26%, with every clear sign right. Most of those levels' shifts are largely the band's own. No other host was checked, and so no oxide or nitride.", "definitions": "Strain and stress are positive in tension. The conventional cell's a lies along x and its b in the plane of x and y, and tensors are listed as xx, yy, zz, yz, xz and xy. The elastic dipole is minus the formation energy's slope in the strain, with the atoms' chemical potentials fixed. The relaxation volume is that energy's slope in the pressure, where 1 Å³ is 6.24 meV/GPa. It's the crystal's change of volume at a fixed number of sites. An atom's listed neighbours are only its nearest, and may leave out bonds that are over about a tenth longer. A charged defect's values depend on where its electrons go, and have the Fermi level tied to the valence band's top unless they name the conduction band. Where a strain splits either edge, dipoles and slopes take its mean, while the series takes the highest valence state and the lowest conduction one. Under biaxial strain the crystal is a film on the named plane with a free face, and under uniaxial stress a bar along the named direction with free sides, both by linear elasticity. The values hold only for the printed form and its copies under the host's symmetry. Any form on an unlike site or along an unlike bond (basal instead of along c, or the reverse) wasn't strained, though it can lie close in energy and have slopes of the other sign.", "notes": [], "host_crystal": {"space_group": "P6_3mc", "a_b_c_Å": {"HSE06": [3.249, 3.249, 5.221], "DD-r²SCAN": [3.226, 3.226, 5.176], "r²SCAN": [3.236, 3.236, 5.211]}, "volume_per_atom_Å3": {"HSE06": 11.94, "DD-r²SCAN": 11.66, "r²SCAN": 11.81}, "bulk_modulus_GPa": {"HSE06": 145, "DD-r²SCAN": 158, "r²SCAN": 150}, "elastic_constants_in_HSE06_GPa": {"C11": 213, "C12": 121, "C13": 105, "C33": 219, "C44": 43, "C66": 46}, "band_gap_eV": {"HSE06": 2.52, "DD-r²SCAN": 3.41, "r²SCAN": 1.26}, "gap_under_pressure_meV_per_GPa": {"HSE06": 16.1, "DD-r²SCAN": 15.4, "r²SCAN": 10.3}, "dipole_to_add_per_unit_charge_for_the_conduction_band_in_HSE06_eV": [1.6, 1.6, 3.6, 0.0, 0.0, 0.0]}, "states": [{"charge": 1, "net_spin_μB": 0, "structure_in_HSE06": {"point_group_within_0.1_Å": "3m", "in_words": "One F has 4 Zn at 2.18 to 2.22 Å, and lies on a site of O, which in the perfect crystal has 4 neighbours at a mean 1.98 Å.", "nearest_atoms_Å": ["F 0.00 0.00 0.00", "Zn 1.79 -1.03 0.68", "Zn -1.79 -1.04 0.68", "Zn 0.00 2.07 0.68", "Zn 0.00 0.00 -2.22"]}, "Bader_charges_and_volumes_in_HSE06": "F -0.82 e and 13.5 Å³; the perfect host's O -1.31 e and 13.4 Å³; the perfect host's Zn +1.31 e and 10.4 Å³", "elastic_dipole_eV": {"HSE06": [5.9, 5.9, 4.5, 0.0, 0.0, 0.0], "DD-r²SCAN": [6.0, 6.0, 4.6, 0.0, 0.0, 0.0], "r²SCAN": [6.1, 6.1, 4.9, 0.0, 0.0, 0.0]}, "relaxation_volume_Å3": {"HSE06": 6.0, "DD-r²SCAN": 5.5, "r²SCAN": 6.1}, "relaxation_volume_with_the_Fermi_level_at_the_conduction_band_Å3": {"HSE06": 8.6, "DD-r²SCAN": 8.0, "r²SCAN": 7.7}, "slopes_of_the_formation_energy": {"meV_per_%_of_biaxial_strain": {"(0 0 1)": {"HSE06": -75, "DD-r²SCAN": -72, "r²SCAN": -72}}, "meV_per_%_of_strain_under_uniaxial_stress": {"[1 0 0]": {"HSE06": -21, "DD-r²SCAN": -20, "r²SCAN": -19}}}}], "agreement_of_the_methods": "Each of the defect's volumes and slopes has 3 methods. Of the 4 that aren't close to zero, they agree on every sign, and their range is a median 10% of the largest size.", "series_in_HSE06": {"hydrostatic_pressure": {"volume_change_%": [-1.5, 0.0, 1.5], "pressure_GPa": [2.25, 0.0, -2.1], "band_gap_eV": [2.559, 2.524, 2.489], "charge_+1": {"change_in_formation_energy_meV": [82, 0, -81], "the_same_at_the_conduction_band_meV": [117, 0, -116], "mean_distance_from_F_to_its_4_nearest_Zn_Å": [2.171, 2.188, 2.205]}}, "biaxial_strain_on_(0 0 1)": {"strain_%": [-2.0, -1.0, 0.0, 1.0, 2.0], "stress_GPa": [-4.88, -2.39, 0.0, 2.27, 4.43], "volume_change_per_unit_strain": 1.04, "band_gap_eV": [2.508, 2.519, 2.524, 2.523, 2.516], "rise_of_the_valence_top_beyond_its_mean_slope_meV": [2, 1, 0, 1, 3], "charge_+1": {"change_in_formation_energy_meV": [140, 73, 0, -78, -160], "the_same_at_the_conduction_band_meV": [124, 68, 0, -79, -169], "mean_distance_from_F_to_its_4_nearest_Zn_Å": [2.165, 2.176, 2.188, 2.199, 2.214]}}, "uniaxial_stress_along_[1 0 0]": {"strain_%": [-1.0, 0.0, 1.0], "stress_GPa": [-1.33, 0.0, 1.3], "volume_change_per_unit_strain": 0.29, "band_gap_eV": [2.506, 2.524, 2.507], "rise_of_the_valence_top_beyond_its_mean_slope_meV": [17, 0, 16], "charge_+1": {"change_in_formation_energy_meV": [37, 0, -6], "the_same_at_the_conduction_band_meV": [19, 0, -23], "mean_distance_from_F_to_its_4_nearest_Zn_Å": [2.185, 2.188, 2.191]}}}, "run_times": ["HSE06 relaxation and search for lower states of the perfect supercell, in the DFT code (140 atoms): 24 s on one H200.", "HSE06 relaxation and search for lower states, in the DFT code (140 atoms): 24 s on one H200.", "HSE06 relaxations and searches for lower states under strain of the perfect supercell, in the DFT code (140 atoms): 40 s on one H100.", "HSE06 relaxations and searches for lower states under strain of the perfect supercell, in the DFT code, 2 runs (140 atoms): 40 to 72 s each on one H200.", "HSE06 relaxations and searches for lower states under strain, in the DFT code (140 atoms): 154 s on one H200.", "DD-r²SCAN relaxation and search for lower states of the perfect supercell, in the DFT code (140 atoms): 31 s on one H200.", "DD-r²SCAN relaxation and search for lower states, in the DFT code (140 atoms): 31 s on one H200.", "r²SCAN relaxation and search for lower states of the perfect supercell, in the DFT code (140 atoms): 112 s on 8 vCPUs (AMD EPYC).", "r²SCAN relaxation and search for lower states, in the DFT code (140 atoms): 88 s on 8 vCPUs (AMD EPYC)."]}